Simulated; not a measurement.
{"property": "nucleation of a metal on a surface: a small cluster, flat against heaped", "metal": "Cu", "atoms": 6, "substrate": "bare tetragonal W₂N(001), of the β-Mo₂N type", "series": ["Cu clusters on bare tetragonal W₂N(001), of the β-Mo₂N type, by the number of atoms", "Clusters of 6 atoms on bare tetragonal W₂N(001), of the β-Mo₂N type, by the metal", "Clusters of 6 Cu atoms, by the substrate"], "slab": "The slab was cut from the bulk crystal, with 4 atomic layers. The lowest 2 are held at the bulk's places. Its cell has 96 atoms. This ordered crystal is a model of the cubic phase, whose N atoms are disordered. So a structure in which the slab's atoms have moved far can count some of that gain as binding.", "method": "Plane-wave PAW DFT, with a dipole correction, a 3×3 k-mesh and 0.15 eV of Gaussian smearing, from which the energies are extrapolated to none. PBEsol (cutoff 510 eV) chose the structures. r²SCAN+rVV10 (510 eV) and RPBE (510 eV) relaxed those again wherever they give a value, with no wider search. All are on r²SCAN+rVV10's lattice. In the DFT code each final energy had a search for lower electronic states with collinear spins, which doesn't try every magnetic order. There is no spin–orbit, zero-point or thermal term, and no vibrations were calculated. The free atom is in each method's lowest state, which needn't be the real atom's.", "search": "The learned potentials PET-MAD-S v1.6.0 and PET-OMat-S v1.0.0 (with D3) and a third one relaxed 490 random, grown and altered starts, and any that split or came within 4.3 Å of its periodic image was dropped. PBEsol at 450 eV on a 2×2 k-mesh shifted off Γ began to relax 19 of their low structures, and went on with 8, of which 3 had the full settings. A potential also chose some of the relaxations' steps, but every structure here ends on DFT's own forces (at most 0.06 eV/Å, or 0.08 in the other relaxed methods).", "definitions": "A cluster is heaped if an atom sits on top of others, or stands over 1.2 Å above one and clearly further from the slab, so an upright one counts. Any other is called flat, and can be tilted, puckered or even three-dimensional. Either may be a saddle. One under which a bond of the slab has parted counts apart, as reacted. Reactions, alloying and defects weren't searched for. But for their difference, the energies are of the lower of flat and heaped, and a positive binding is a gain.", "known_errors": "This method missed our own marks against measurements. In r²SCAN+rVV10, dimers' binding on metals had a median error of 47% (0.09 eV; always guessing the measured median gives 34%), too strong in 6 of 14, with the right sign in 10 of 11 changes over 0.1 eV. Lone atoms' binding, nearly all on metals, had a median error of 26% (0.53 eV; always guessing the measured median gives 15%), too strong in 21 of 26, with the right sign in 48 of 62 changes over 0.1 eV. Whether the flat cluster of six is the lower gave the observed wetting in 50 of 59 pairs, and wrongly said 'wets' in 9 and 'does not wet' in 0, while guessing that metals alone are wetted gets 50. No nitride, silica or passivated face was among these. A search of twice the effort from another seed, on 25 random pairs of this sort, ended over 0.1 eV lower for 8 of 129 structures and as much higher for 1 (by at most 1.2 eV, or 11% of that one's binding against free atoms). It found 6 forms that the first hadn't, and missed 3. With a denser mesh (and a metal one layer thicker) or a wider sheet, the binding per atom of 12 clusters of four against free atoms moved by at most 0.09 eV (2%). Heaped less flat moved by at most 0.11 eV (10% of its mean size), but for one case whose new search missed the lowest heap, by 2.0 eV.", "doubts": ["Some of these results are doubtful; see the notes after them."], "note": "Its flat form's atoms differ in height by 1.0 Å, so that form isn't a level layer.", "energies_eV": {"heaped less flat, for the whole cluster (positive if flat is lower)": {"PBEsol": 2.64, "r²SCAN+rVV10": 2.73, "RPBE": 2.22}, "binding per atom, against lone adatoms": {"PBEsol": 0.04, "r²SCAN+rVV10": 0.09, "RPBE": 0.06}, "binding of the last atom, against a lone adatom": {"PBEsol": -0.08, "r²SCAN+rVV10": -0.01, "RPBE": -0.1}, "energy per atom over the bulk metal": {"PBEsol": 0.12, "r²SCAN+rVV10": 0.14, "RPBE": 0.08}, "binding per atom, against free atoms": {"PBEsol": 3.95, "r²SCAN+rVV10": 3.99, "RPBE": 2.96}, "binding against two clusters, of 4 and 2 atoms": {"PBEsol": 0.9, "r²SCAN+rVV10": 0.92, "RPBE": 0.84}, "binding against two clusters, of 3 and 3 atoms": {"PBEsol": 0.65, "r²SCAN+rVV10": 0.63, "RPBE": 0.5}}, "agreement_on_the_sign": {"heaped less flat, for the whole cluster (positive if flat is lower)": "all 3 methods agree", "binding per atom, against lone adatoms": "too close to tell, as a value is within 0.04 eV of zero"}, "structures_in_PBEsol": {"surface_cell_ang": [[12.1, 0.0], [0.0, 12.1]], "flat": {"shape": "three-dimensional", "raised_atoms": 0, "distances_between_neighbours_ang": [2.38, 2.38, 2.4, 2.55, 2.55], "each_atom's_nearest_in_the_slab_ang": ["W 2.55, W 2.60, W 2.65, W 2.73", "N 2.11", "W 2.58, W 2.60, W 2.62, W 2.69", "W 2.58, W 2.60, W 2.62, W 2.69", "W 2.55, W 2.60, W 2.65, W 2.73", "W 2.53"], "heights_over_the_clean_slab's_highest_atom_but_H_ang": [1.28, 1.66, 1.26, 1.26, 1.28, 2.28], "largest_move_of_a_slab_atom_but_H_ang": 0.36, "bader_charge_e": -1.15, "atoms'_Hirshfeld_moments_muB": [0.0, 0.0, 0.0, 0.0, 0.0, 0.0], "moment_of_the_cell_muB": 0.0, "work_function_eV": 4.33, "binding_within_the_cluster_lifted_off_and_frozen_eV": 8.83, "binding_of_that_frozen_cluster_to_the_slab_eV": 14.89, "distance_to_its_periodic_image_ang": 6.2, "atoms_from_its_middle_ang": ["Cu 0.14 3.04 -0.23", "Cu 0.55 0.55 0.16", "Cu -2.83 0.18 -0.24", "Cu 0.18 -2.83 -0.24", "Cu 3.04 0.14 -0.23", "Cu -1.09 -1.09 0.78"], "nearest_slab_atoms_ang": ["N 0.13 0.13 -1.86", "W -1.46 -1.46 -1.69", "W 1.78 1.78 -1.72", "W 1.66 -4.34 -1.75", "W -4.34 1.66 -1.75", "W 1.63 -1.34 -1.84", "W -1.34 1.63 -1.84", "W -1.34 4.63 -1.75", "W 4.63 -1.34 -1.75", "W -1.33 -4.40 -1.82", "W -4.40 -1.33 -1.82", "W 1.62 4.69 -1.82", "W 4.69 1.62 -1.82", "W 0.11 -2.91 -3.53", "W -2.91 0.11 -3.53", "W 0.18 3.21 -3.53", "W 3.21 0.18 -3.53", "N 3.23 -2.92 -1.54", "N -2.92 3.23 -1.54", "N 0.15 -5.90 -1.60", "N -5.90 0.15 -1.60", "N 3.24 3.24 -1.52", "N -2.95 -2.95 -1.54"]}, "heaped": {"shape": "three-dimensional", "raised_atoms": 2, "distances_between_neighbours_ang": [2.32, 2.32, 2.33, 2.42, 2.42, 2.42, 2.42, 2.56, 2.56, 2.56, 2.56, 2.74], "each_atom's_nearest_in_the_slab_ang": ["N 2.03", "N 2.02", "W 4.03", "W 2.58, W 2.58, W 2.64, W 2.73", "W 2.58, W 2.58, W 2.64, W 2.73", "W 4.03"], "heights_over_the_clean_slab's_highest_atom_but_H_ang": [1.74, 1.74, 3.36, 1.24, 1.24, 3.36], "largest_move_of_a_slab_atom_but_H_ang": 0.14, "bader_charge_e": -0.41, "atoms'_Hirshfeld_moments_muB": [0.0, 0.0, 0.0, 0.0, 0.0, 0.0], "moment_of_the_cell_muB": 0.0, "work_function_eV": 4.25, "binding_within_the_cluster_lifted_off_and_frozen_eV": 12.18, "binding_of_that_frozen_cluster_to_the_slab_eV": 8.9, "distance_to_its_periodic_image_ang": 9.6, "atoms_from_its_middle_ang": ["Cu 0.97 -0.97 -0.37", "Cu -0.97 0.97 -0.37", "Cu -0.83 -0.82 1.25", "Cu -1.49 -1.49 -0.87", "Cu 1.49 1.49 -0.87", "Cu 0.82 0.83 1.25"], "nearest_slab_atoms_ang": ["N -1.56 1.56 -2.21", "N 1.57 -1.57 -2.21", "W -0.03 -3.03 -2.34", "W -3.03 -0.04 -2.34", "W 3.03 0.03 -2.34", "W 0.03 3.02 -2.34", "W 0.00 0.00 -2.61", "W 3.00 3.00 -2.42", "W -3.00 -3.01 -2.41", "W 1.57 1.57 -4.14", "W -1.57 -1.58 -4.14", "N 1.52 4.57 -2.15", "N 4.58 1.51 -2.15", "N -4.58 -1.52 -2.14", "N -1.52 -4.59 -2.14"]}}, "lone_adatom": {"binding_against_the_free_atom_eV": {"PBEsol": 3.91, "r²SCAN+rVV10": 3.9, "RPBE": 2.9}, "in_PBEsol": {"each_atom's_nearest_in_the_slab_ang": ["W 2.59, W 2.59, W 2.62, W 2.62"], "heights_over_the_clean_slab's_highest_atom_but_H_ang": [1.21], "largest_move_of_a_slab_atom_but_H_ang": 0.06, "bader_charge_e": -0.33, "atoms'_Hirshfeld_moments_muB": [0.0], "moment_of_the_cell_muB": 0.0, "work_function_eV": 4.15}}, "free_atom's_unpaired_electrons": {"PBEsol": 1.0, "r²SCAN+rVV10": 1.0, "RPBE": 1.0}, "bulk_metal_cohesive_energy_eV": {"PBEsol": 4.08, "r²SCAN+rVV10": 4.14, "RPBE": 3.04}, "clean_slab_in_PBEsol": {"work_function_eV": 4.0}, "other_runs": "Those of the lone adatom, the clean slab and the other references are in this pair's record of two atoms, and each smaller cluster's in its own.", "notes_on_the_results": {"doubts": ["The program questioned the state or energy of the lone adatom in r²SCAN+rVV10 (unconfirmed_state) and the flat cluster of 5 in r²SCAN+rVV10 (unconfirmed_state).", "The clean slab is magnetic in r²SCAN+rVV10, which may be an artefact, and the energies there include whatever of that magnetism the metal quenches."]}, "run_times": ["relaxations with a learned potential, and not DFT, 5 runs (102 atoms): 1 to 19 s each on one shared H100.", "search for a cluster's structures on the learned potential PET-MAD-S v1.6.0 (102 atoms): 1,047 s on 8 vCPUs (AMD EPYC).", "search for a cluster's structures on the learned potential PET-OMat-S v1.0.0 (102 atoms): 785 s on 8 vCPUs (AMD EPYC).", "PBEsol points of a first look at a cluster, in the DFT code, 6 runs (102 atoms): 96 to 154 s each on 8 vCPUs (AMD EPYC).", "PBEsol points of a first look at a cluster (first steps chosen on PET-OMat-S v1.0.0, corrected to them), in the DFT code, 7 runs (102 atoms): 91 to 160 s each on 8 vCPUs (AMD EPYC).", "PBEsol points of a first look at a cluster (first steps chosen on PET-MAD-S v1.6.0, corrected to them), in the DFT code, 6 runs (102 atoms): 97 to 173 s each on 8 vCPUs (AMD EPYC).", "PBEsol points that relax a cluster (first steps chosen on PET-OMat-S v1.0.0, corrected to them), in the DFT code, 2 runs (102 atoms): 78 to 1,059 s each on 8 vCPUs (AMD EPYC).", "PBEsol points that relax a cluster, in the DFT code, 2 runs (102 atoms): 136 to 169 s each on 8 vCPUs (AMD EPYC).", "PBEsol points that relax a cluster (first steps chosen on PET-MAD-S v1.6.0, corrected to them), in the DFT code, 4 runs (102 atoms): 171 to 304 s each on 8 vCPUs (AMD EPYC).", "PBEsol points that relax a cluster, with the search for lower states (first steps chosen on PET-OMat-S v1.0.0, corrected to them), in the DFT code (102 atoms): 530 s on 32 vCPUs (AMD EPYC).", "PBEsol points that relax a cluster, with the search for lower states (first steps chosen on PET-MAD-S v1.6.0, corrected to them), in the DFT code, 2 runs (102 atoms): 395 to 416 s each on 32 vCPUs (AMD EPYC).", "r²SCAN+rVV10 points that relax a cluster, with the search for lower states (first steps chosen on PET-OMat-S v1.0.0, corrected to them), in the DFT code (102 atoms): 3,175 s on 32 vCPUs (Intel Xeon).", "RPBE points that relax a cluster, with the search for lower states (first steps chosen on PET-OMat-S v1.0.0, corrected to them), in the DFT code (102 atoms): 692 s on 32 vCPUs (Intel Xeon).", "PBEsol single points of a cluster lifted off its slab, with the search for lower states, in the DFT code, 2 runs (6 atoms): 36 to 56 s each on 8 vCPUs (AMD EPYC).", "r²SCAN+rVV10 points that relax a cluster, with the search for lower states (first steps chosen on PET-MAD-S v1.6.0, corrected to them), in the DFT code (102 atoms): 2,488 s on 32 vCPUs (AMD EPYC).", "RPBE points that relax a cluster, with the search for lower states (first steps chosen on PET-MAD-S v1.6.0, corrected to them), in the DFT code (102 atoms): 814 s on 32 vCPUs (AMD EPYC)."]}